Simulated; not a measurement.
{"material": "P3₁21 BiPO₄(10-10) on I-4 BPO₄(100)", "family": "junctions of semiconductors and insulators", "design": {"substrate": "BPO4", "film": "BiPO4", "fit": 1}, "method": "One abrupt interface between two stoichiometric slabs in vacuum, at 0 K, with the film strained to the substrate. Indices are on the axes of each space group's standard setting. Each crystal was relaxed beforehand in r²SCAN+rVV10 in VASP. The learned potential PET-MAD ranked its faces and endings, and with D3 chose the arrangement, and but for magnetic metals and some other magnets set the film's thinning and inner displacements and each slab's far face, which DFT holds as they are. r²SCAN+rVV10 in our DFT code (PAW, 480 eV, dipole correction) relaxed up to 6 Å on each side of the interface, and the same atoms of each slab alone, for up to three pairs of endings. The values are those of the pair with the highest work of separation less the cost of its two cuts, which is the potential's less what the bare slabs gain in DFT. A further search with PET-MAD and D3 then tried BiPO₄(10-10) with further neutral cuts. Its best pair of endings was relaxed in the same way, with its next if that was within 0.5 J/m², unless the potential put them over 1.5 J/m² behind the first search's best. They're ranked against single points of the first search's leading pair on that build, whose relaxed bare substrate they use where they share it. In that ranking the cuts' costs are from the bare slabs' DFT energies. Any lead of under 0.4 J/m² then counts as a tie, as does one against a further pair that rests on the cost of a slab whose two faces are unlike. Band edges are those of the unstrained bulk crystals in HSE06, plus any spin–orbit shift, lined up by the atoms' potentials in each slab's middle, and followed to the interface along any field there. The spin–orbit shifts of BiPO₄ are HSE06's own, on that build. They're how far the whole zone's edges move, against the mean potential, when the coupling is turned on.", "check_against_measurements": {"summary": "The valence offsets were compared with published measurements on 103 pairs, whatever face was measured, and the conduction offsets on 40, many of them derived from measured gaps. They were 0.91 and 0.93 eV off (root mean square). Half of the valence offsets were within 0.38 eV, but 19 missed by over 1 eV, and the worst by 3.9 eV. Sorted afterwards, those with a face that is said to be made neutral by a partly filled plane, or with a warning of a field, did no better than predicting no change, and those with a gap of over 6 eV were about 1.2 eV off. The work and the dipole are unchecked. About a fifth of the library was added after this comparison: most of its magnets, ordered alloys and semimetals, every crystal of over 24 atoms, and those with Pr, Nd or a noble gas.", "properties": {"valence offset": {"bar": "missed, with a mean error in a change of 0.92 eV, against a bar of 0.35 and 1.76 for predicting no change", "least_change_taken_as_resolved": "0.95 eV"}, "conduction offset": {"bar": "missed, with a mean error in a change of 0.70 eV, against a bar of 0.35 and 1.42 for predicting no change", "least_change_taken_as_resolved": "0.95 eV"}}}, "known_limit": "Our DFT code often warns that a k-mesh, which is shifted off Γ, lacks the crystal's symmetry. For 107 bulk crystals with that warning, the HSE06 gaps were within 0.1 eV of VASP's. Its effect on the slabs is untested.", "warnings": ["Nothing tests how far the two crystals would react in time, or whether this interface could be grown. Other faces, endings or oxygen contents can give very different values."], "caution": "Some of these results are doubtful; see the notes after them.", "substrate": {"formula": "BPO4", "space_group": "I-4", "lattice_lengths_A": [4.308, 4.308, 6.648], "face": "(100)", "cells_in_the_ending": 1, "outer_planes_before_relaxing": "O, O at 0.5 Å, BP at 1.1 Å, O at 1.7 Å (the cut goes through a plane of O₂, and leaves it partly filled, with O)", "on_the_relaxed_bare_face": "each element's outermost atom lies at a depth of 0.0 Å for O, 1.0 Å for P and 1.5 Å for B", "hse06_gap_eV": 9.64, "r2scan_rvv10_gap_without_spin_orbit_coupling_eV": 8.28, "spin_orbit_coupling_included": false, "bare_ionisation_energy_eV": 11.64, "bare_electron_affinity_eV": 2.0}, "film": {"formula": "BiPO4", "space_group": "P3_121", "lattice_lengths_A": [6.953, 6.953, 6.444], "face": "(10-10)", "cells_in_the_ending": 1, "outer_planes_before_relaxing": "O₂, BiP at 0.9 Å, O₂ at 1.8 Å, O at 2.4 Å", "on_the_relaxed_bare_face": "each element's outermost atom lies at a depth of 0.0 Å for O, 0.9 Å for P and 1.1 Å for Bi", "note": "The lattice lengths are the unstrained crystal's, and the bare levels the strained film's.", "hse06_gap_eV": 4.91, "r2scan_rvv10_gap_without_spin_orbit_coupling_eV": 4.89, "spin_orbit_coupling_included": true, "bare_ionisation_energy_eV": 8.67, "bare_electron_affinity_eV": 3.76}, "fit": "2 cells of BiPO₄(10-10) on 3 of BPO₄(100), in 85.9 Å² and 270 atoms; the film is strained by +0.3% and −4.4% in the plane and +1.3% along its normal", "values": {"valence_offset_eV": 1.86, "conduction_offset_eV": -2.87, "work_of_separation_J_per_m2": 1.03, "shortest_distance_across_A": 1.44, "interface_dipole_eV": -1.11, "alignment": "straddling (type I), with the lower conduction edge in BiPO₄ and the higher valence edge in BiPO₄"}, "standard_errors": {"work_of_separation_J_per_m2": 0.19, "valence_offset_eV": 0.01, "conduction_offset_eV": 0.01, "interface_dipole_eV": 0.17, "shortest_distance_across_A": 0.01}, "definitions": {"valence_offset_eV": "The film's valence edge less the substrate's.", "conduction_offset_eV": "The film's conduction edge less the substrate's.", "work_of_separation_J_per_m2": "The energy to part the interface into two relaxed slabs, with the film still strained.", "shortest_distance_across_A": "The shortest distance between an atom of the substrate and one of the film.", "interface_dipole_eV": "How far joining raises the film's levels against the substrate's, from where a common vacuum level puts them.", "standard_errors": "Rough allowances for tied endings, a field in a slab, charge in r²SCAN's bands or a semimetal's gap on the k-mesh. They aren't statistical, and leave out the method's own error."}, "search": ["the learned potential PET-MAD, with D3's dispersion, relaxed 32 placings in its first search and 64 more in its further one, and has a work of separation of 1.04 J/m² for the reported placing", "BPO₄ ends, before relaxing and in one cell of its face, in O, O at 0.5 Å, BP at 1.1 Å, O at 1.7 Å (the cut goes through a plane of O₂, and leaves it partly filled, with O)", "BiPO₄ ends, before relaxing and in one cell of its face, in O₂, BiP at 0.9 Å, O₂ at 1.8 Å, O at 2.4 Å", "BiPO₄ is chiral, and the search may have laid it in either hand"], "other_endings": ["in the same DFT with BiPO₄ ending in O, O₂ at 0.9 Å, BiP at 1.3 Å, BiO₂ at 1.6 Å, which ranks 0.39 J/m² behind: valence offset +1.88 eV, conduction offset −2.85 eV, dipole −0.77 eV and work of separation 0.65 J/m², with a bare ionisation energy of 8.99 eV for BiPO₄ and O–B nearest across (its joined cell's furthest atom, of O, moved 0.89 Å; less sure, for a field in a slab)", "in the same functional, on the earlier build, with BiPO₄ ending in O, BiO at 0.8 Å, PO at 1.3 Å, O at 2.4 Å (the cut goes through a plane of Bi₂PO₂, and leaves it partly filled, with BiPO), which ranks 0.49 J/m² behind: valence offset +2.09 eV, conduction offset −2.64 eV, dipole −0.50 eV and work of separation 0.74 J/m², with a bare ionisation energy of 9.09 eV for BiPO₄ and O–B nearest across (its joined cell's furthest atom, of O, moved 3.35 Å; less sure, for a rearranged joined cell and a rearranged bare slab)"], "bonding": "shortest distance across 1.44 Å (O–B, the film's atom first); contacts within 1.17 times their covalent radii and 0.7 Å of both atoms' shortest: O–B 2.3 per nm² at 1.44 Å, Bi–O 3.5 per nm² at 2.21–2.39 Å", "structure": {"cell_A": [[0.0, 6.648, 0.0], [-12.925, 0.0, 0.0], [0.0, 0.0, 51.2]], "symbols": "O O B P O O O O B P O O O O B P O O O O B P O O O O B P O O O O B P O O O O B P O O O O B P O O O O B P O O O O B P O O O O B P O O O O B P O O O O B P O O O O B P O O O O B P O O O O B P O O O O B P O O O O B P O O O O B P O O O O B P O O O O B P O O O O B P O O O O B P O O O O B P O O O O B P O O O O B P O O O O B P O O O O O P Bi O O Bi P O O O O O Bi P O O O O O P Bi O O Bi P O O O O O Bi P O O O O O P Bi O O Bi P O O O O O Bi P O O O O O P Bi O O Bi P O O O O O Bi P O O O O O P Bi O O Bi P O O O O O Bi P O O O O O P Bi O O Bi P O O O O O Bi P O O", "substrate_atoms": 162, "positions_from_the_learned_potential_A": [[-5.85, 2.58, 6.83], [-7.69, 0.88, 7.43], [-8.53, 0.28, 8.32], [-6.46, 1.77, 7.86], [-5.5, 0.65, 8.52], [-8.03, 5.86, 9.05], [-7.06, 2.47, 9.13], [-5.43, 4.14, 9.54], [-6.47, 3.3, 10.14], [-8.64, 4.97, 10.18], [-7.5, 4.14, 10.76], [-5.84, 2.51, 11.21], [-4.93, 5.83, 11.29], [-7.58, 0.82, 11.71], [-8.62, 0.0, 12.34], [-6.46, 1.67, 12.33], [-5.35, 0.82, 12.95], [-8.0, 5.83, 13.38], [-7.08, 2.51, 13.45], [-5.42, 4.14, 13.87], [-6.46, 3.32, 14.49], [-8.62, 4.99, 14.49], [-7.5, 4.14, 15.11], [-5.84, 2.51, 15.53], [-4.93, 5.83, 15.6], [-7.58, 0.82, 16.02], [-8.62, 0.0, 16.64], [-6.46, 1.66, 16.64], [-5.35, 0.82, 17.26], [-8.0, 5.83, 17.68], [-7.08, 2.51, 17.76], [-5.42, 4.14, 18.18], [-6.46, 3.32, 18.8], [-8.62, 4.99, 18.8], [-7.5, 4.14, 19.42], [-5.84, 2.51, 19.84], [-4.93, 5.83, 19.91], [-7.58, 0.82, 20.33], [-8.63, 6.64, 20.96], [-6.46, 1.65, 20.95], [-5.34, 0.81, 21.58], [-8.02, 5.81, 22.01], [-7.1, 2.48, 22.07], [-5.39, 4.07, 22.33], [-6.43, 3.3, 23.06], [-8.56, 5.01, 23.21], [-7.39, 4.15, 23.73], [-5.72, 2.51, 24.07], [-4.99, 5.74, 24.07], [-7.62, 1.2, 24.86], [-8.48, 0.15, 25.42], [-6.31, 1.83, 25.33], [-5.26, 0.7, 25.67], [-6.3, 2.73, 26.52], [-1.54, 2.58, 6.83], [-3.38, 0.88, 7.43], [-4.22, 0.28, 8.32], [-2.15, 1.77, 7.86], [-1.19, 0.65, 8.52], [-3.72, 5.86, 9.05], [-2.75, 2.47, 9.13], [-1.12, 4.14, 9.54], [-2.16, 3.3, 10.14], [-4.33, 4.97, 10.18], [-3.19, 4.14, 10.76], [-1.53, 2.51, 11.21], [-0.62, 5.83, 11.29], [-3.27, 0.82, 11.71], [-4.31, 0.0, 12.34], [-2.15, 1.67, 12.33], [-1.04, 0.82, 12.95], [-3.69, 5.83, 13.38], [-2.77, 2.51, 13.45], [-1.11, 4.14, 13.87], [-2.15, 3.32, 14.49], [-4.31, 4.99, 14.49], [-3.2, 4.14, 15.11], [-1.53, 2.51, 15.53], [-0.62, 5.83, 15.6], [-3.27, 0.82, 16.02], [-4.31, 0.0, 16.64], [-2.15, 1.66, 16.64], [-1.04, 0.82, 17.26], [-3.69, 5.83, 17.68], [-2.77, 2.51, 17.76], [-1.11, 4.14, 18.18], [-2.15, 3.32, 18.8], [-4.31, 4.99, 18.8], [-3.2, 4.14, 19.42], [-1.53, 2.51, 19.84], [-0.62, 5.83, 19.91], [-3.27, 0.82, 20.33], [-4.3, 0.01, 20.92], [-2.14, 1.66, 20.95], [-1.04, 0.81, 21.58], [-3.65, 5.81, 21.92], [-2.77, 2.51, 22.06], [-1.1, 4.14, 22.51], [-2.14, 3.32, 23.1], [-4.29, 4.9, 22.95], [-3.21, 4.14, 23.69], [-1.61, 2.52, 24.16], [-0.7, 5.85, 24.27], [-3.22, 0.64, 24.42], [-4.45, 0.18, 24.71], [-2.36, 1.72, 25.24], [-1.26, 0.93, 25.92], [-3.25, 2.45, 26.18], [-10.15, 2.58, 6.83], [-12.0, 0.88, 7.43], [-12.84, 0.28, 8.32], [-10.76, 1.77, 7.86], [-9.81, 0.65, 8.52], [-12.34, 5.86, 9.05], [-11.37, 2.47, 9.13], [-9.74, 4.14, 9.54], [-10.78, 3.3, 10.14], [-0.02, 4.97, 10.18], [-11.81, 4.14, 10.76], [-10.15, 2.51, 11.21], [-9.24, 5.83, 11.29], [-11.89, 0.82, 11.71], [-0.0, 0.0, 12.34], [-10.77, 1.67, 12.33], [-9.66, 0.82, 12.95], [-12.31, 5.83, 13.38], [-11.39, 2.51, 13.45], [-9.73, 4.14, 13.87], [-10.77, 3.32, 14.49], [-12.93, 4.99, 14.49], [-11.81, 4.14, 15.11], [-10.15, 2.51, 15.53], [-9.24, 5.83, 15.6], [-11.88, 0.82, 16.02], [0.0, 0.0, 16.64], [-10.77, 1.66, 16.64], [-9.66, 0.82, 17.26], [-12.31, 5.83, 17.68], [-11.39, 2.51, 17.76], [-9.73, 4.14, 18.18], [-10.77, 3.32, 18.8], [0.0, 4.99, 18.8], [-11.81, 4.14, 19.42], [-10.15, 2.51, 19.84], [-9.24, 5.83, 19.91], [-11.88, 0.82, 20.33], [-12.92, 6.64, 20.96], [-10.77, 1.68, 20.96], [-9.66, 0.81, 21.58], [-12.31, 5.85, 22.05], [-11.37, 2.54, 22.08], [-9.71, 4.14, 22.72], [-10.8, 3.28, 23.23], [-0.02, 5.02, 23.18], [-11.84, 4.15, 23.81], [-10.29, 2.37, 24.24], [-9.03, 5.93, 24.34], [-11.92, 0.63, 25.03], [-0.24, 6.63, 25.46], [-10.82, 1.61, 25.48], [-9.65, 0.77, 26.05], [-11.38, 2.55, 26.52], [-10.87, 6.15, 44.37], [-10.89, 2.5, 43.5], [-6.33, 4.74, 43.39], [-5.44, 6.01, 43.27], [-8.92, 6.11, 42.97], [-8.84, 3.82, 42.71], [-6.47, 0.49, 43.14], [-6.4, 2.79, 42.42], [-9.86, 2.72, 42.39], [-9.0, 1.51, 42.06], [-11.01, 5.93, 41.97], [-10.78, 3.1, 41.17], [-8.49, 5.86, 40.74], [-6.65, 4.1, 40.42], [-10.93, 4.83, 39.72], [-7.71, 5.01, 39.74], [-8.77, 4.17, 39.0], [-6.87, 5.86, 38.77], [-11.15, 3.1, 38.32], [-10.92, 5.82, 37.41], [-6.42, 1.52, 37.39], [-5.53, 2.73, 37.09], [-8.78, 2.83, 36.85], [-8.86, 0.48, 36.7], [-6.57, 3.79, 36.69], [-6.65, 6.15, 36.53], [-9.9, 6.06, 36.29], [-9.0, 4.86, 35.99], [-10.97, 2.51, 35.97], [-10.75, 6.43, 35.07], [-8.56, 2.54, 34.62], [-6.67, 0.84, 34.39], [-10.95, 1.48, 33.64], [-7.72, 1.7, 33.64], [-8.77, 0.85, 32.9], [-6.87, 2.54, 32.67], [-11.08, 6.27, 32.34], [-10.91, 2.32, 31.38], [-6.47, 5.0, 31.24], [-5.5, 6.13, 30.85], [-8.85, 6.21, 30.7], [-8.96, 3.86, 30.85], [-6.45, 0.59, 30.37], [-6.66, 2.92, 30.48], [-9.88, 2.76, 30.33], [-8.93, 1.66, 29.88], [-11.04, 6.0, 29.91], [-10.82, 3.18, 29.18], [-8.85, 5.79, 28.53], [-6.63, 4.7, 28.18], [-10.92, 4.47, 27.49], [-7.95, 5.06, 27.52], [-8.79, 3.91, 26.97], [-7.66, 6.06, 26.35], [-4.41, 6.15, 44.37], [-4.43, 2.5, 43.5], [-12.79, 4.74, 43.39], [-11.9, 6.01, 43.27], [-2.46, 6.11, 42.97], [-2.37, 3.82, 42.71], [-0.01, 0.49, 43.14], [-12.86, 2.79, 42.42], [-3.4, 2.72, 42.39], [-2.54, 1.51, 42.06], [-4.54, 5.93, 41.97], [-4.31, 3.1, 41.17], [-2.03, 5.86, 40.74], [-0.19, 4.1, 40.42], [-4.47, 4.83, 39.72], [-1.24, 5.01, 39.74], [-2.31, 4.17, 39.0], [-0.41, 5.86, 38.77], [-4.69, 3.1, 38.32], [-4.46, 5.82, 37.41], [-12.88, 1.52, 37.39], [-12.0, 2.73, 37.09], [-2.32, 2.83, 36.85], [-2.4, 0.48, 36.7], [-0.11, 3.79, 36.69], [-0.19, 6.15, 36.53], [-3.43, 6.06, 36.29], [-2.54, 4.86, 35.99], [-4.5, 2.51, 35.97], [-4.28, 6.43, 35.07], [-2.09, 2.54, 34.62], [-0.21, 0.84, 34.39], [-4.49, 1.48, 33.64], [-1.26, 1.7, 33.64], [-2.31, 0.85, 32.9], [-0.41, 2.54, 32.67], [-4.68, 6.55, 32.09], [-4.46, 2.76, 31.3], [-12.79, 4.73, 31.26], [-11.99, 6.03, 31.12], [-2.3, 6.1, 30.79], [-2.39, 3.8, 30.23], [-0.14, 0.47, 31.02], [-0.17, 2.74, 30.4], [-3.47, 2.73, 30.12], [-2.67, 1.45, 29.99], [-4.46, 5.72, 29.8], [-4.4, 2.9, 28.88], [-1.28, 6.21, 28.79], [-0.27, 3.99, 28.17], [-4.57, 4.13, 27.17], [-1.09, 5.19, 27.68], [-2.39, 4.87, 26.98], [-0.04, 5.76, 26.59]], "relaxed_positions_A": [[-5.85, 2.58, 6.83], [-7.69, 0.88, 7.43], [-8.53, 0.28, 8.32], [-6.46, 1.77, 7.86], [-5.5, 0.65, 8.52], [-8.03, 5.86, 9.05], [-7.06, 2.47, 9.13], [-5.43, 4.14, 9.54], [-6.47, 3.3, 10.14], [-8.64, 4.97, 10.18], [-7.5, 4.14, 10.76], [-5.84, 2.51, 11.21], [-4.93, 5.83, 11.29], [-7.58, 0.82, 11.71], [-8.62, 0.0, 12.34], [-6.46, 1.67, 12.33], [-5.35, 0.82, 12.95], [-8.0, 5.83, 13.38], [-7.08, 2.51, 13.45], [-5.42, 4.14, 13.87], [-6.46, 3.32, 14.49], [-8.62, 4.99, 14.49], [-7.5, 4.14, 15.11], [-5.84, 2.51, 15.53], [-4.93, 5.83, 15.6], [-7.58, 0.82, 16.02], [-8.62, 0.0, 16.64], [-6.46, 1.66, 16.64], [-5.35, 0.82, 17.26], [-8.0, 5.83, 17.68], [-7.08, 2.51, 17.76], [-5.42, 4.14, 18.18], [-6.46, 3.32, 18.8], [-8.62, 4.99, 18.8], [-7.5, 4.14, 19.42], [-5.84, 2.51, 19.84], [-4.93, 5.83, 19.91], [-7.58, 0.82, 20.33], [-8.63, 6.64, 20.97], [-6.46, 1.66, 20.95], [-5.34, 0.81, 21.57], [-8.01, 5.82, 22.01], [-7.1, 2.48, 22.07], [-5.41, 4.09, 22.32], [-6.43, 3.31, 23.06], [-8.55, 5.02, 23.21], [-7.39, 4.16, 23.73], [-5.72, 2.52, 24.06], [-4.99, 5.75, 24.07], [-7.63, 1.23, 24.86], [-8.48, 0.17, 25.43], [-6.31, 1.84, 25.33], [-5.27, 0.71, 25.66], [-6.32, 2.75, 26.51], [-1.54, 2.58, 6.83], [-3.38, 0.88, 7.43], [-4.22, 0.28, 8.32], [-2.15, 1.77, 7.86], [-1.19, 0.65, 8.52], [-3.72, 5.86, 9.05], [-2.75, 2.47, 9.13], [-1.12, 4.14, 9.54], [-2.16, 3.3, 10.14], [-4.33, 4.97, 10.18], [-3.19, 4.14, 10.76], [-1.53, 2.51, 11.21], [-0.62, 5.83, 11.29], [-3.27, 0.82, 11.71], [-4.31, 0.0, 12.34], [-2.15, 1.67, 12.33], [-1.04, 0.82, 12.95], [-3.69, 5.83, 13.38], [-2.77, 2.51, 13.45], [-1.11, 4.14, 13.87], [-2.15, 3.32, 14.49], [-4.31, 4.99, 14.49], [-3.2, 4.14, 15.11], [-1.53, 2.51, 15.53], [-0.62, 5.83, 15.6], [-3.27, 0.82, 16.02], [-4.31, 0.0, 16.64], [-2.15, 1.66, 16.64], [-1.04, 0.82, 17.26], [-3.69, 5.83, 17.68], [-2.77, 2.51, 17.76], [-1.11, 4.14, 18.18], [-2.15, 3.32, 18.8], [-4.31, 4.99, 18.8], [-3.2, 4.14, 19.42], [-1.53, 2.51, 19.84], [-0.62, 5.83, 19.91], [-3.27, 0.82, 20.33], [-4.3, 0.01, 20.92], [-2.15, 1.66, 20.95], [-1.04, 0.82, 21.58], [-3.65, 5.81, 21.92], [-2.78, 2.52, 22.05], [-1.11, 4.15, 22.5], [-2.14, 3.33, 23.1], [-4.3, 4.91, 22.95], [-3.22, 4.14, 23.68], [-1.6, 2.52, 24.15], [-0.7, 5.85, 24.27], [-3.21, 0.63, 24.42], [-4.45, 0.19, 24.72], [-2.35, 1.72, 25.24], [-1.25, 0.93, 25.91], [-3.25, 2.46, 26.15], [-10.15, 2.58, 6.83], [-12.0, 0.88, 7.43], [-12.84, 0.28, 8.32], [-10.76, 1.77, 7.86], [-9.81, 0.65, 8.52], [-12.34, 5.86, 9.05], [-11.37, 2.47, 9.13], [-9.74, 4.14, 9.54], [-10.78, 3.3, 10.14], [-0.02, 4.97, 10.18], [-11.81, 4.14, 10.76], [-10.15, 2.51, 11.21], [-9.24, 5.83, 11.29], [-11.89, 0.82, 11.71], [-0.0, 0.0, 12.34], [-10.77, 1.67, 12.33], [-9.66, 0.82, 12.95], [-12.31, 5.83, 13.38], [-11.39, 2.51, 13.45], [-9.73, 4.14, 13.87], [-10.77, 3.32, 14.49], [-12.93, 4.99, 14.49], [-11.81, 4.14, 15.11], [-10.15, 2.51, 15.53], [-9.24, 5.83, 15.6], [-11.88, 0.82, 16.02], [0.0, 0.0, 16.64], [-10.77, 1.66, 16.64], [-9.66, 0.82, 17.26], [-12.31, 5.83, 17.68], [-11.39, 2.51, 17.76], [-9.73, 4.14, 18.18], [-10.77, 3.32, 18.8], [0.0, 4.99, 18.8], [-11.81, 4.14, 19.42], [-10.15, 2.51, 19.84], [-9.24, 5.83, 19.91], [-11.88, 0.82, 20.33], [-12.92, 6.64, 20.97], [-10.77, 1.68, 20.97], [-9.66, 0.82, 21.58], [-12.32, 5.85, 22.04], [-11.38, 2.55, 22.08], [-9.71, 4.14, 22.71], [-10.79, 3.29, 23.23], [-0.02, 5.02, 23.18], [-11.84, 4.16, 23.81], [-10.28, 2.37, 24.22], [-9.02, 5.94, 24.33], [-11.92, 0.62, 25.0], [-0.23, 6.64, 25.45], [-10.83, 1.62, 25.46], [-9.66, 0.78, 26.04], [-11.4, 2.56, 26.48], [-10.86, 6.12, 44.34], [-10.88, 2.47, 43.47], [-6.32, 4.71, 43.37], [-5.43, 5.98, 43.24], [-8.91, 6.09, 42.95], [-8.83, 3.8, 42.68], [-6.46, 0.47, 43.12], [-6.39, 2.76, 42.39], [-9.85, 2.7, 42.37], [-8.99, 1.49, 42.04], [-10.99, 5.9, 41.94], [-10.77, 3.08, 41.14], [-8.48, 5.84, 40.71], [-6.64, 4.08, 40.4], [-10.92, 4.81, 39.7], [-7.7, 4.99, 39.72], [-8.76, 4.15, 38.97], [-6.86, 5.84, 38.74], [-11.14, 3.08, 38.29], [-10.91, 5.8, 37.38], [-6.41, 1.5, 37.37], [-5.52, 2.71, 37.07], [-8.77, 2.81, 36.82], [-8.85, 0.46, 36.67], [-6.56, 3.77, 36.66], [-6.64, 6.13, 36.5], [-9.88, 6.04, 36.27], [-8.99, 4.83, 35.96], [-10.96, 2.49, 35.95], [-10.74, 6.41, 35.05], [-8.54, 2.52, 34.59], [-6.66, 0.82, 34.36], [-10.94, 1.46, 33.61], [-7.71, 1.68, 33.62], [-8.76, 0.82, 32.88], [-6.86, 2.51, 32.64], [-11.09, 6.24, 32.32], [-10.92, 2.28, 31.33], [-6.48, 4.96, 31.23], [-5.5, 6.09, 30.82], [-8.86, 6.17, 30.7], [-8.97, 3.81, 30.78], [-6.46, 0.55, 30.34], [-6.67, 2.88, 30.47], [-9.89, 2.7, 30.28], [-8.94, 1.59, 29.84], [-11.05, 5.96, 29.89], [-10.83, 3.13, 29.13], [-8.88, 5.76, 28.51], [-6.65, 4.69, 28.17], [-10.93, 4.47, 27.5], [-7.96, 5.05, 27.5], [-8.79, 3.9, 26.93], [-7.66, 6.07, 26.35], [-4.4, 6.12, 44.34], [-4.42, 2.47, 43.47], [-12.78, 4.71, 43.37], [-11.89, 5.98, 43.24], [-2.45, 6.09, 42.95], [-2.36, 3.8, 42.68], [0.0, 0.47, 43.12], [-12.85, 2.76, 42.39], [-3.39, 2.7, 42.37], [-2.53, 1.49, 42.04], [-4.53, 5.9, 41.94], [-4.3, 3.08, 41.14], [-2.02, 5.84, 40.71], [-0.18, 4.08, 40.4], [-4.46, 4.81, 39.7], [-1.23, 4.99, 39.72], [-2.3, 4.15, 38.97], [-0.4, 5.84, 38.74], [-4.68, 3.08, 38.29], [-4.45, 5.8, 37.38], [-12.87, 1.5, 37.37], [-11.99, 2.71, 37.07], [-2.31, 2.81, 36.82], [-2.39, 0.46, 36.67], [-0.1, 3.77, 36.66], [-0.17, 6.13, 36.5], [-3.42, 6.04, 36.27], [-2.53, 4.83, 35.96], [-4.49, 2.49, 35.95], [-4.27, 6.41, 35.05], [-2.08, 2.52, 34.59], [-0.2, 0.82, 34.36], [-4.48, 1.46, 33.61], [-1.24, 1.68, 33.62], [-2.3, 0.82, 32.88], [-0.4, 2.51, 32.64], [-4.68, 6.52, 32.06], [-4.47, 2.73, 31.27], [-12.81, 4.7, 31.23], [-11.99, 5.99, 31.1], [-2.31, 6.07, 30.77], [-2.39, 3.76, 30.18], [-0.15, 0.43, 31.0], [-0.18, 2.71, 30.39], [-3.48, 2.7, 30.09], [-2.69, 1.41, 29.97], [-4.46, 5.66, 29.77], [-4.4, 2.85, 28.83], [-1.31, 6.2, 28.76], [-0.27, 3.98, 28.14], [-4.57, 4.15, 27.2], [-1.1, 5.19, 27.65], [-2.39, 4.88, 26.94], [-0.03, 5.77, 26.58]], "largest_force_eV_per_A": 0.208}, "notes_on_the_results": {"warnings": ["BPO₄'s bare levels, and so the dipole, are those of its partly filled plane, and may be far from a real surface's. So may the line-up, where the crystals hardly bond.", "Another arrangement ties with the reported one, so its values could have come first.", "The comparison with measurements was made on an earlier build than this pair's runs, and wasn't repeated on theirs.", "The comparison with measurements had no search of the whole zone, and took every spin–orbit shift from r²SCAN, so it doesn't test how the edges of BiPO₄ are found here."]}, "run_times": ["structure search with the learned potential PET-MAD and D3 (270 atoms): 1,261 s on 16 vCPUs (AMD EPYC).", "r²SCAN+rVV10 potentials and edges of a bulk crystal in our DFT code, 2 runs (6 to 18 atoms): 7 s each on 16 vCPUs (AMD EPYC).", "HSE06 band edges of a bulk crystal in our DFT code, 2 runs (6 to 18 atoms): 7 to 23 s each on 16 vCPUs (AMD EPYC).", "r²SCAN+rVV10 relaxation of a slab in our DFT code, 3 runs (108 to 270 atoms): 153 to 1,252 s each on 16 vCPUs (AMD EPYC).", "r²SCAN+rVV10 single point of a slab in our DFT code, 3 runs (108 to 270 atoms): 70 to 233 s each on 16 vCPUs (AMD EPYC).", "structure search with the learned potential PET-MAD and D3 (270 atoms): 1,237 s on 16 vCPUs (Intel Xeon).", "r²SCAN+rVV10 single point of a slab in our DFT code, 4 runs (162 to 270 atoms): 119 to 298 s each on 16 vCPUs (AMD EPYC, Intel Xeon).", "r²SCAN+rVV10 single point of a slab in our DFT code, 3 runs (108 atoms): 79 to 883 s each on 8 vCPUs (AMD EPYC, Intel Xeon).", "potentials and band edges of a bulk crystal in our DFT code, in r²SCAN+rVV10, 2 runs (6 to 18 atoms): 7 to 13 s each on 16 vCPUs (AMD EPYC, Intel Xeon).", "r²SCAN+rVV10 relaxation of a slab in our DFT code, 2 runs (270 atoms): 550 to 560 s each on 32 vCPUs (Intel Xeon).", "r²SCAN+rVV10 relaxation of a slab in our DFT code, 2 runs (108 atoms): 99 to 158 s each on 16 vCPUs (AMD EPYC, Intel Xeon).", "energies of bare slabs, with their faces cut and relaxed, in the learned potential PET-MAD with D3, 2 runs (108 atoms): 71 to 79 s each on 4 vCPUs (Intel Xeon).", "HSE06 band edges of BPO₄, at listed points and over the zone, in our DFT code (6 atoms): 12 s on 16 vCPUs (Intel Xeon).", "HSE06 band edges of BiPO₄, at listed points and over the zone, in our DFT code (18 atoms): 28 s on 16 vCPUs (AMD EPYC).", "HSE06 band edges of BiPO₄ over the zone, without and with spin–orbit coupling, each started from r²SCAN, in our DFT code (18 atoms): 442 s on 16 vCPUs (Intel Xeon)."]}